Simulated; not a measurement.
{"formula": "BaLa2Ti3O10", "space_group": "P2_1/m", "property": "Bader charges", "method": {"name": "r²SCAN, with Bader's analysis of the density", "program": "our DFT code", "known_error": "In our tests on over 100 crystals, our DFT code's and VASP's mean charges of an element differed by 0.01 e in the median, and by about 0.3 e at most, in perchlorates, where our DFT code's match a calculation with all the electrons."}, "notes": ["Sites are numbered by element in the order of the structure's list, and are given only where an element's atoms differ by 0.05 e or more.", "A Bader charge is not an oxidation state: in a salt it's usually smaller, and in an alloy it also counts how the atoms share the space.", "Our own script averages the atoms' charges, and gives any maximum of the density on a bond between two like atoms of a non-metal or metalloid to those atoms.", "The remaining notes are on the crystal's structure and ground state.", "The gap in r²SCAN is typically 20 to 30% too narrow, by our tests."], "values": {"mean_charges_e": {"Ba": 1.64, "La": 2.17, "Ti": 2.31, "O": -1.29}, "charges_of_unlike_sites_e": {"O1": -1.31, "O2": -1.29, "O3": -1.3, "O4": -1.3, "O5": -1.27, "O6": -1.29, "O7": -1.33, "O8": -1.22, "O9": -1.3, "O10": -1.31, "O11": -1.29, "O12": -1.22, "O13": -1.33}, "mean_basin_volumes_Å3": {"Ba": 25.1, "La": 17.1, "Ti": 6.9, "O": 13.3}}, "structure": {"cell": {"a": 7.741, "b": 7.65, "c": 14.549, "beta": 97.55}, "sites": [["Ba", "2e", 0.132, 0.25, 0.5384], ["Ba", "2e", 0.6329, 0.25, 0.521], ["La", "2e", 0.204, 0.25, 0.8488], ["La", "2e", 0.2892, 0.25, 0.1499], ["La", "2e", 0.7144, 0.25, 0.8514], ["La", "2e", 0.7879, 0.25, 0.1527], ["Ti", "2a", 0, 0, 0], ["Ti", "2b", 0.5, 0, 0], ["Ti", "4f", 0.0767, 0.0007, 0.295], ["Ti", "4f", 0.4278, 0.001, 0.707], ["O", "2e", 0.0586, 0.25, 0.0042], ["O", "2e", 0.0636, 0.25, 0.2657], ["O", "2e", 0.4408, 0.25, 0.7489], ["O", "2e", 0.4424, 0.25, 0.9823], ["O", "2e", 0.5775, 0.25, 0.2823], ["O", "2e", 0.9249, 0.25, 0.7328], ["O", "4f", 0.0285, 0.506, 0.1325], ["O", "4f", 0.1098, 0.515, 0.4162], ["O", "4f", 0.182, 0.0093, 0.7318], ["O", "4f", 0.2508, 0.5556, 0.0023], ["O", "4f", 0.3163, 0.0029, 0.2622], ["O", "4f", 0.403, 0.0365, 0.5868], ["O", "4f", 0.4656, 0.5338, 0.8679]], "relaxed_in": "r²SCAN", "starting_structure": "a guess, made by putting other elements into another crystal's structure, and relaxing or resizing it with learned potentials"}, "ground_state": {"method": "r²SCAN", "program": "our DFT code", "energy_above_hull_meV_per_atom": 0, "magnetic_order": "none"}, "run_times": {"this_property": ["Our DFT code, r²SCAN single point with Bader charges (64 atoms, 48 k-points): 67 s on 16 vCPUs (Intel Xeon)."]}}